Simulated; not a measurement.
{"series": "N₂ molecules in amorphous InGaZnO₄ of low density (5.24 g/cm³)", "what_changes": "the site", "about": "These values are gathered from the members' own records, and the series may have further members that aren't given here. A pair of members is compared in the methods that have both. The methods disagree on it if two put it in opposite orders, each by more than any stated margin, and it's otherwise too close to tell if one is within that margin. Signs are counted likewise. A percentage is null where the mean size is within the margin. Agreement between methods doesn't show that they're right.", "quantities": [{"quantity": "the barrier of the lowest hop found at charge 0 (N₂ moves to another place), in eV", "methods_and_checks": ["Plane-wave PAW DFT in our DFT code, in periodic amorphous cells of about 72 metal atoms that a learned potential quenched and r²SCAN relaxed. r²SCAN found the structures, and the hybrids are single points there. DD-PBE0 has 1/ε∞ of exact exchange, and HISS is a double range-separated hybrid. Each site is an O that was chosen beside its cell's widest void. \"HSE06, relaxed\" is no single point, but has each structure converged again in HSE06. At each charge DFT relaxed starting structures about the site. Where a first round of those gave a form of the wanted sort, with an even number of electrons, a learned potential proposed more. The lowest form of that sort was taken, which needn't be the lowest in the cell. Where hops were searched, it then settled, step by step, into any lower minimum that it reaches with its charge kept, either over less than 0.2 eV or, if that minimum is no hop away, by a way no higher than its lowest hop. The film wasn't annealed about it. Only whole, neutral N₂ was searched. The first starts lay within about 3.5 Å of the chosen O, and were followed wherever they relaxed to. No dispersion correction was added, which would lower a molecule's energy in the film. Its turning and rattling are treated as harmonic vibrations, which is crude in a wide void. A hop moves the defect by over 1.5 Å, or changes which anions are bonded to each other. It keeps its charge all the way, and in r²SCAN has a barrier back of at least 0.15 eV. Ways on which the charge leaves for a band weren't aimed at, and don't count. A hop may only cross the void that it's in, and leaving that can take several times as much, so the lowest doesn't show how mobile it is. It starts beside its cell's widest void, so the barriers to leaving that are probably higher than those between narrower places. A hop's barrier is r²SCAN's highest saddle over the start, with no zero-point energy or correction for images. Where it has several, those within 0.1 eV of that one were tested too, and some lower ones, as where its prefactor is large. Its rate adds the waiting time over any of them that lengthens the wait by a quarter or more in some method. An untested one may still be the slowest. A rate is along that one way, and counts no time in any minimum but the start. A hop's end may fall further. A single hop may be undone, so these aren't the activation energies of diffusion. A hop is a site's lowest of its sort in r²SCAN, even where the defect would sooner ionise. A site has no value where none of that sort was converged, and may have none where its search suggests a lower one, so those that have one needn't be typical. Nor has it one in a method in which the hop is shallow, with a filled level at its start or a counted saddle over the conduction edge or within 0.3 eV of it. Of a site's hops that end with the same sort of bonds among anions, only the lowest counts, and none does where a lower way was left unjoined. At 14 sites of seven such defects in two compositions, r²SCAN's search was repeated with about twice the starts and paths. Two, of F and Cl in an O's place, found lower starts and hadn't ended. Of the others' 14 lowest barriers, eight stayed within 0.05 eV, and six fell, by 3 to 23%, so a lower hop is often missed. Converged again in cells four times as large, in r²SCAN at the lower cutoff, 13 barriers moved by 0.06 eV (root mean square; 4% of their mean), and one of them by about 20%. Another, which moves 26 atoms, didn't converge there. At the same structures, 94 r²SCAN barriers, none of them O₂'s, differed in VASP by 0.05 eV (root mean square; 4% of their mean), and the oxide ion's by 9%. Against the RPA at the same structures, 131 barriers of F, Cl, N₂ and the oxide ion differed by 8% in r²SCAN, 4% in HSE06, 5% in DD-PBE0 and 14% in HISS (root mean squares, over their mean of 1.3 eV). These defects' prefactors weren't tested, and nor was the harmonic approximation. We know of no measured barrier or rate that is surely this defect's, so these values are unchecked."], "members": [{"member": "cell 1, site 143", "r²SCAN": 1.67, "HSE06": 1.83, "DD-PBE0": 1.8, "HISS": 1.8, "HSE06, relaxed": 1.84}, {"member": "cell 2, site 76", "r²SCAN": 3.08, "HSE06": 3.33, "DD-PBE0": 3.34, "HISS": 3.46, "HSE06, relaxed": 3.35}, {"member": "cell 3, site 123", "r²SCAN": 0.22, "HSE06": 0.27, "DD-PBE0": 0.26, "HISS": 0.23}, {"member": "cell 4, site 130", "r²SCAN": 0.39, "HSE06": 0.41, "DD-PBE0": 0.39, "HISS": 0.37, "HSE06, relaxed": 0.41}, {"member": "cell 5, site 79", "r²SCAN": 3.4, "HSE06": 3.62, "DD-PBE0": 3.64, "HISS": 3.78, "HSE06, relaxed": 3.61}, {"member": "cell 6, site 101", "r²SCAN": 0.32, "HSE06": 0.41, "DD-PBE0": 0.38, "HISS": 0.33, "HSE06, relaxed": 0.41}, {"member": "cell 8, site 122", "r²SCAN": 1.3, "HSE06": 1.41, "DD-PBE0": 1.4, "HISS": 1.47, "HSE06, relaxed": 1.41}], "agreement": {"margin": 0.05, "all methods": {"on_each_member's_sign": {"agree": 7, "disagree": 0}, "on_each_pair's_order": {"agree": 20, "disagree": 0, "too_close_to_tell": 1}}, "HSE06 against r²SCAN": {"on_each_member's_sign": {"agree": 7, "disagree": 0}, "on_each_pair's_order": {"agree": 20, "disagree": 0, "too_close_to_tell": 1}, "mean_difference": 0.129, "mean_absolute_difference_as_percent_of_the_mean_size": 8.7, "mean_absolute_difference_in_changes_between_members_as_percent_of_their_mean_size": 6.7}, "DD-PBE0 against r²SCAN": {"on_each_member's_sign": {"agree": 7, "disagree": 0}, "on_each_pair's_order": {"agree": 20, "disagree": 0, "too_close_to_tell": 1}, "mean_difference": 0.119, "mean_absolute_difference_as_percent_of_the_mean_size": 8.0, "mean_absolute_difference_in_changes_between_members_as_percent_of_their_mean_size": 7.6}, "HISS against r²SCAN": {"on_each_member's_sign": {"agree": 7, "disagree": 0}, "on_each_pair's_order": {"agree": 20, "disagree": 0, "too_close_to_tell": 1}, "mean_difference": 0.151, "mean_absolute_difference_as_percent_of_the_mean_size": 10.6, "mean_absolute_difference_in_changes_between_members_as_percent_of_their_mean_size": 12.9}, "HSE06, relaxed against r²SCAN": {"on_each_member's_sign": {"agree": 6, "disagree": 0}, "on_each_pair's_order": {"agree": 14, "disagree": 0, "too_close_to_tell": 1}, "mean_difference": 0.145, "mean_absolute_difference_as_percent_of_the_mean_size": 8.6, "mean_absolute_difference_in_changes_between_members_as_percent_of_their_mean_size": 7.0}}}, {"quantity": "the formation energy at charge 0, in eV", "methods_and_checks": ["Plane-wave PAW DFT in our DFT code, in periodic amorphous cells of about 72 metal atoms that a learned potential quenched and r²SCAN relaxed. r²SCAN found the structures, and the hybrids are single points there. DD-PBE0 has 1/ε∞ of exact exchange, and HISS is a double range-separated hybrid. Each site is an O that was chosen beside its cell's widest void. \"HSE06, relaxed\" is no single point, but has each structure converged again in HSE06. At each charge DFT relaxed starting structures about the site. Where a first round of those gave a form of the wanted sort, with an even number of electrons, a learned potential proposed more. The lowest form of that sort was taken, which needn't be the lowest in the cell. Where hops were searched, it then settled, step by step, into any lower minimum that it reaches with its charge kept, either over less than 0.2 eV or, if that minimum is no hop away, by a way no higher than its lowest hop. The film wasn't annealed about it. Only whole, neutral N₂ was searched. The first starts lay within about 3.5 Å of the chosen O, and were followed wherever they relaxed to. No dispersion correction was added, which would lower a molecule's energy in the film. Its turning and rattling are treated as harmonic vibrations, which is crude in a wide void. A formation energy counts from the free molecule at rest. A site that has no such form, as one that traps nothing, has no value. At 30 sites of ten such defects in three compositions, r²SCAN's search was repeated with up to twice the starts and other random shakes. Of their 55 forms, 51 kept their energy within 0.05 eV. The other four differed by 0.3 to 0.5 eV (20 to 35% of r²SCAN's mean gap), two each way, so a search can miss a lower form. In cells four times as large, relaxed again in r²SCAN at the lower cutoff and with no new search, 55 formation energies moved by 0.13 eV, and 39 levels by 0.12 (root mean squares; both about 9% of that gap). Those of charged added O, of two holes and of two trapped electrons moved by up to 0.5. At the same structures, 16 r²SCAN levels differed in VASP by 0.04 eV, and 47 formation energies by 0.08 (root mean squares; 3 and 6% of that gap). No energy or level of this defect in an amorphous film was compared with a measurement, so those and their trends with composition are unchecked."], "members": [{"member": "cell 1, site 143", "r²SCAN": -0.15, "HSE06": 0.07, "DD-PBE0": 0.06, "HISS": 0.03, "HSE06, relaxed": 0.07}, {"member": "cell 2, site 76", "r²SCAN": -0.03, "HSE06": 0.23, "DD-PBE0": 0.18, "HISS": 0.08, "HSE06, relaxed": 0.23}, {"member": "cell 3, site 123", "r²SCAN": -0.14, "HSE06": 0.03, "DD-PBE0": 0.03, "HISS": 0.01, "HSE06, relaxed": 0.03}, {"member": "cell 4, site 130", "r²SCAN": -0.19, "HSE06": 0.05, "DD-PBE0": 0.04, "HISS": 0.0, "HSE06, relaxed": 0.05}, {"member": "cell 5, site 79", "r²SCAN": -0.08, "HSE06": 0.21, "DD-PBE0": 0.19, "HISS": 0.13, "HSE06, relaxed": 0.21}, {"member": "cell 6, site 101", "r²SCAN": -0.16, "HSE06": 0.0, "DD-PBE0": 0.0, "HISS": -0.02, "HSE06, relaxed": -0.02}, {"member": "cell 7, site 167", "r²SCAN": -0.15, "HSE06": -0.01, "DD-PBE0": -0.01, "HISS": -0.03, "HSE06, relaxed": -0.02}, {"member": "cell 8, site 122", "r²SCAN": 0.15, "HSE06": 0.43, "DD-PBE0": 0.4, "HISS": 0.34, "HSE06, relaxed": 0.43}], "agreement": {"margin": 0.05, "all methods": {"on_each_member's_sign": {"agree": 1, "disagree": 2, "too_close_to_tell": 5}, "on_each_pair's_order": {"agree": 16, "disagree": 0, "too_close_to_tell": 12}}, "HSE06 against r²SCAN": {"on_each_member's_sign": {"agree": 1, "disagree": 2, "too_close_to_tell": 5}, "on_each_pair's_order": {"agree": 17, "disagree": 0, "too_close_to_tell": 11}, "mean_difference": 0.22, "mean_absolute_difference_as_percent_of_the_mean_size": 167.6, "mean_absolute_difference_in_changes_between_members_as_percent_of_their_mean_size": 59.7}, "DD-PBE0 against r²SCAN": {"on_each_member's_sign": {"agree": 1, "disagree": 2, "too_close_to_tell": 5}, "on_each_pair's_order": {"agree": 17, "disagree": 0, "too_close_to_tell": 11}, "mean_difference": 0.205, "mean_absolute_difference_as_percent_of_the_mean_size": 156.2, "mean_absolute_difference_in_changes_between_members_as_percent_of_their_mean_size": 47.4}, "HISS against r²SCAN": {"on_each_member's_sign": {"agree": 1, "disagree": 1, "too_close_to_tell": 6}, "on_each_pair's_order": {"agree": 16, "disagree": 0, "too_close_to_tell": 12}, "mean_difference": 0.161, "mean_absolute_difference_as_percent_of_the_mean_size": 122.9, "mean_absolute_difference_in_changes_between_members_as_percent_of_their_mean_size": 37.8}, "HSE06, relaxed against r²SCAN": {"on_each_member's_sign": {"agree": 1, "disagree": 2, "too_close_to_tell": 5}, "on_each_pair's_order": {"agree": 17, "disagree": 0, "too_close_to_tell": 11}, "mean_difference": 0.216, "mean_absolute_difference_as_percent_of_the_mean_size": 164.8, "mean_absolute_difference_in_changes_between_members_as_percent_of_their_mean_size": 64.9}}}]}